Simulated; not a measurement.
{"series": "Thermal ALD from Cu(hfac)2 and AlCl3 and then H2", "what_changes": "the film or its face", "about": "These values are gathered from the members' own records, and the series may have further members that aren't given here. A pair of members is compared in the methods that have both. The methods disagree on it if two put it in opposite orders, each by more than any stated margin, and it's otherwise too close to tell if one is within that margin. Signs are counted likewise. A percentage is null where the mean size is within the margin. Agreement between methods doesn't show that they're right.", "quantities": [{"quantity": "the lowest temperature at which one dose of the precursor by itself leaves a C atom a nm² in broken ligands, in K", "methods_and_checks": ["Our own mean-field simulations of thermal ALD on one face of the film, every 25 °C from 50 to 650 °C, with rate constants from plane-wave DFT: rev-vdW-DF2's structures and vibrations, and each functional's single points. Doses are 10 Pa of the precursor for 2 s and 100 Pa of each co-reactant for 10 s. optB88-vdW is close kin to rev-vdW-DF2, and RPBE has no dispersion, which can give a molecule a false barrier to landing. The model has only the film's own surface and buries free carbon only where a quantity says so, so it can miss the decomposition that ends a real window. It assumes that by-products never return, so that an uphill cycle can run, that a dose of Si or B limits itself, and that just one layer of a compound film can react in a cycle, and mixes freely. It also assumes that H and a co-reactant's own species don't crowd the precursor's, though in DFT's layers they do. Many windows rest on that, so a note gives rev-vdW-DF2's value with shared crowding where it differs. Each cycle has its own list of steps, whose choice can change a carbon-bearing precursor's growth hundreds of times, and decide whether there is any. A full layer can jam, since a step's products need their whole size in it, which can give a false lack of growth. Growth can be very sensitive to those sizes: making one residue 7% smaller cut one cycle's a hundredfold, and giving fragments that differ only in H their own sizes, in place of one, moved some onsets by over 200 K, in several functionals alike. Growth counts as the film's where it's near its composition, the precursor doesn't go on depositing with its residues, and no one foreign solid stays favoured, with over one atom a nm² of its foreign elements on the face, through all the doses (in unlimited growth, the precursor's) of the last cycle, or of most of the last ones where they swing. One usually is after some dose, so a real film may be impure. Growth doesn't count as self-limited where a longer dose of the precursor, or of a co-reactant with Al or Zn, was found to raise the deposit steeply, to several layers. All four functionals put every checked deposition from a halide, a carbonyl or RuO4 too far uphill, by about half of its enthalpy's mean size, so a lack of growth, or etching, may be false even where they agree. This model missed our pass mark against published processes (70% of each outcome right, and temperatures within 50 K, better than guessing their median and 75% in order). So did an earlier version, whose cases guided its changes. It ran at its own doses, on flat faces, and is fitted to no case, but wasn't built blind to any. Growth counted, self-limited or not, at any temperature that the paper tried, unless one foreign solid stayed favoured. The figures are rev-vdW-DF2's. Its new cases are too few for a pass. Of 6 processes that grew the metal, it grew it in 3, but all of those are just old cases with one more dose. In 6 that grew an oxide or a nitride, it grew no metal, but nothing else either. For 7 precursors, its temperatures of decomposition were a mean 219 K from the published ones (42% of the absolute temperature; +162 K with its sign), or 120 K (23%; +40 K) if their carbon can become graphite, against 85 K for guessing their median. Many of the published ones are only upper bounds, and one is disputed. On the old cases, which are no test of the changes, it grew the metal in 19 of the 24 that did (RPBE in 4, and rev-vdW-DF2 in 2 if every adsorbate crowds every other), and wrongly in 3 of the 11 that didn't. It was off by 78 K (16%; +58 K) in 18 lowest reported temperatures of growth, against 47 K for guessing, and by 267 K (50%; +255 K) in 8 of decomposition, or 126 K (24%; +37 K) with graphite, against 86 K. Temperatures outside 50 to 650 °C count as those ends, and without graphite 9 of the 15 precursors didn't decompose below 650 °C. Most of the processes that grew the metal burn the ligands of Ru, Rh or Ir, and none confirms the model's growth from a chloride, or of a silicide or an aluminide. The model also missed our pass mark on published processes for Co, Cu, Ni, Pt, W and four nitrides, with no silicide or aluminide among them. They were listed beforehand, but the model was then changed after runs on closely related cycles, and a few weren't calculated. In rev-vdW-DF2 it grew the metal in 13 of 15 that did (7 if every adsorbate crowds every other, and 4 in RPBE), though two of those were only a Cu precursor's own decomposition. The count stayed at 13 until more of nitrogen's steps were added, which made it 14, but that came after these results had been seen, so the gain is no test. It grew the metal in just 2 of 12 more that had been set aside as poorer tests. It grew a conducting nitride in 2 of 10 that did, and only from 450 °C. Of 28 that gave an oxide, another nitride or nothing, it wrongly grew the conductor in 11 (4 with that crowding), and nothing in 14. With O₂ or O₃ as the only co-reactant, all 12 processes of Co, Cu, Ni and W really gave oxides, but it gave the metal in 7. It was off by a mean 122 K (23% of the absolute temperature; +89 K with its sign) in 11 lowest reported temperatures of growth, most of all on the nitrides, against 79 K for guessing their median. In 11 temperatures of decomposition, many only bounds and none on Cu or Ni, it was off by 264 K (51%; +264 K), or 135 K (26%; +84 K) with graphite, against 66 K. Those figures count as 650 °C the 2 that didn't grow below that, and the 7 that didn't decompose (1 with graphite)."], "members": [{"member": "η₂-CuAl(001)", "note": "Perhaps lower in rev-vdW-DF2, r²SCAN+rVV10, optB88-vdW and RPBE. As the precursor lands, a ligand already lets go of much of its hold on the metal, so its binding includes that, and its first barriers aren't those of the whole molecule. Whether a search finds such a form is partly chance, and can make similar precursors' binding differ by over 2 eV. The precursor's carbon has no sink in the model's main runs, so any that stays shuts the face, and limits the growth by assumption. A lack of deposition by the precursor alone, or a window's upper end, is therefore no sign that it's stable. In the other limit, if its carbon can also become graphite with no barrier, which may be too easy, the precursor alone still stops up to 650 °C in rev-vdW-DF2. Other residues, or fragments that don't reach bare C, can still shut the face, so that is no sign of stability either. Near or below the simulated amounts of F* and O*, DFT's layers rebuild the face or react, so their saturation is unsure, and a real face may go on reacting.", "rev-vdW-DF2": 323.0, "r²SCAN+rVV10": 323.0, "optB88-vdW": 323.0, "RPBE": 323.0}, {"member": "θ-CuAl₂(001)", "note": "Perhaps lower in rev-vdW-DF2, r²SCAN+rVV10, optB88-vdW and RPBE. As the precursor lands, a ligand already lets go of much of its hold on the metal, so its binding includes that, and its first barriers aren't those of the whole molecule. Whether a search finds such a form is partly chance, and can make similar precursors' binding differ by over 2 eV. The precursor's carbon has no sink in the model's main runs, so any that stays shuts the face, and limits the growth by assumption. A lack of deposition by the precursor alone, or a window's upper end, is therefore no sign that it's stable. In the other limit, if its carbon can also become graphite with no barrier, which may be too easy, the precursor alone still stops up to 650 °C in rev-vdW-DF2. Other residues, or fragments that don't reach bare C, can still shut the face, so that is no sign of stability either. Near or below the simulated amounts of Cu*, F* and O*, DFT's layers rebuild the face or react, so their saturation is unsure, and a real face may go on reacting.", "rev-vdW-DF2": 323.0, "r²SCAN+rVV10": 323.0, "optB88-vdW": 323.0, "RPBE": 323.0}, {"member": "θ-CuAl₂(101)", "note": "Perhaps lower in rev-vdW-DF2, r²SCAN+rVV10, optB88-vdW and RPBE. As the precursor lands, a ligand already lets go of much of its hold on the metal, so its binding includes that, and its first barriers aren't those of the whole molecule. Whether a search finds such a form is partly chance, and can make similar precursors' binding differ by over 2 eV. The precursor's carbon has no sink in the model's main runs, so any that stays shuts the face, and limits the growth by assumption. A lack of deposition by the precursor alone, or a window's upper end, is therefore no sign that it's stable. In the other limit, if its carbon can also become graphite with no barrier, which may be too easy, the precursor alone still stops up to 650 °C in rev-vdW-DF2. Other residues, or fragments that don't reach bare C, can still shut the face, so that is no sign of stability either. Near or below the simulated amounts of Cu*, F* and O*, DFT's layers rebuild the face or react, so their saturation is unsure, and a real face may go on reacting.", "rev-vdW-DF2": 323.0, "r²SCAN+rVV10": 323.0, "optB88-vdW": 323.0, "RPBE": 323.0}], "agreement": {"margin": 25.0, "all methods but RPBE": {"on_each_member's_sign": {"agree": 3, "disagree": 0}, "on_each_pair's_order": {"agree": 0, "disagree": 0, "too_close_to_tell": 3}}, "all methods": {"on_each_member's_sign": {"agree": 3, "disagree": 0}, "on_each_pair's_order": {"agree": 0, "disagree": 0, "too_close_to_tell": 3}}, "r²SCAN+rVV10 against rev-vdW-DF2": {"on_each_member's_sign": {"agree": 3, "disagree": 0}, "on_each_pair's_order": {"agree": 0, "disagree": 0, "too_close_to_tell": 3}, "mean_difference": 0.0, "mean_absolute_difference_as_percent_of_the_mean_size": 0.0, "mean_absolute_difference_in_changes_between_members_as_percent_of_their_mean_size": null}, "optB88-vdW against rev-vdW-DF2": {"on_each_member's_sign": {"agree": 3, "disagree": 0}, "on_each_pair's_order": {"agree": 0, "disagree": 0, "too_close_to_tell": 3}, "mean_difference": 0.0, "mean_absolute_difference_as_percent_of_the_mean_size": 0.0, "mean_absolute_difference_in_changes_between_members_as_percent_of_their_mean_size": null}, "RPBE against rev-vdW-DF2": {"on_each_member's_sign": {"agree": 3, "disagree": 0}, "on_each_pair's_order": {"agree": 0, "disagree": 0, "too_close_to_tell": 3}, "mean_difference": 0.0, "mean_absolute_difference_as_percent_of_the_mean_size": 0.0, "mean_absolute_difference_in_changes_between_members_as_percent_of_their_mean_size": null}}}, {"quantity": "the width of the film's window of self-limited growth up to 400 °C, in K (25 for each temperature in it)", "methods_and_checks": ["Our own mean-field simulations of thermal ALD on one face of the film, every 25 °C from 50 to 650 °C, with rate constants from plane-wave DFT: rev-vdW-DF2's structures and vibrations, and each functional's single points. Doses are 10 Pa of the precursor for 2 s and 100 Pa of each co-reactant for 10 s. optB88-vdW is close kin to rev-vdW-DF2, and RPBE has no dispersion, which can give a molecule a false barrier to landing. The model has only the film's own surface and buries free carbon only where a quantity says so, so it can miss the decomposition that ends a real window. It assumes that by-products never return, so that an uphill cycle can run, that a dose of Si or B limits itself, and that just one layer of a compound film can react in a cycle, and mixes freely. It also assumes that H and a co-reactant's own species don't crowd the precursor's, though in DFT's layers they do. Many windows rest on that, so a note gives rev-vdW-DF2's value with shared crowding where it differs. Each cycle has its own list of steps, whose choice can change a carbon-bearing precursor's growth hundreds of times, and decide whether there is any. A full layer can jam, since a step's products need their whole size in it, which can give a false lack of growth. Growth can be very sensitive to those sizes: making one residue 7% smaller cut one cycle's a hundredfold, and giving fragments that differ only in H their own sizes, in place of one, moved some onsets by over 200 K, in several functionals alike. Growth counts as the film's where it's near its composition, the precursor doesn't go on depositing with its residues, and no one foreign solid stays favoured, with over one atom a nm² of its foreign elements on the face, through all the doses (in unlimited growth, the precursor's) of the last cycle, or of most of the last ones where they swing. One usually is after some dose, so a real film may be impure. Growth doesn't count as self-limited where a longer dose of the precursor, or of a co-reactant with Al or Zn, was found to raise the deposit steeply, to several layers. All four functionals put every checked deposition from a halide, a carbonyl or RuO4 too far uphill, by about half of its enthalpy's mean size, so a lack of growth, or etching, may be false even where they agree. This model missed our pass mark against published processes (70% of each outcome right, and temperatures within 50 K, better than guessing their median and 75% in order). So did an earlier version, whose cases guided its changes. It ran at its own doses, on flat faces, and is fitted to no case, but wasn't built blind to any. Growth counted, self-limited or not, at any temperature that the paper tried, unless one foreign solid stayed favoured. The figures are rev-vdW-DF2's. Its new cases are too few for a pass. Of 6 processes that grew the metal, it grew it in 3, but all of those are just old cases with one more dose. In 6 that grew an oxide or a nitride, it grew no metal, but nothing else either. For 7 precursors, its temperatures of decomposition were a mean 219 K from the published ones (42% of the absolute temperature; +162 K with its sign), or 120 K (23%; +40 K) if their carbon can become graphite, against 85 K for guessing their median. Many of the published ones are only upper bounds, and one is disputed. On the old cases, which are no test of the changes, it grew the metal in 19 of the 24 that did (RPBE in 4, and rev-vdW-DF2 in 2 if every adsorbate crowds every other), and wrongly in 3 of the 11 that didn't. It was off by 78 K (16%; +58 K) in 18 lowest reported temperatures of growth, against 47 K for guessing, and by 267 K (50%; +255 K) in 8 of decomposition, or 126 K (24%; +37 K) with graphite, against 86 K. Temperatures outside 50 to 650 °C count as those ends, and without graphite 9 of the 15 precursors didn't decompose below 650 °C. Most of the processes that grew the metal burn the ligands of Ru, Rh or Ir, and none confirms the model's growth from a chloride, or of a silicide or an aluminide. The model also missed our pass mark on published processes for Co, Cu, Ni, Pt, W and four nitrides, with no silicide or aluminide among them. They were listed beforehand, but the model was then changed after runs on closely related cycles, and a few weren't calculated. In rev-vdW-DF2 it grew the metal in 13 of 15 that did (7 if every adsorbate crowds every other, and 4 in RPBE), though two of those were only a Cu precursor's own decomposition. The count stayed at 13 until more of nitrogen's steps were added, which made it 14, but that came after these results had been seen, so the gain is no test. It grew the metal in just 2 of 12 more that had been set aside as poorer tests. It grew a conducting nitride in 2 of 10 that did, and only from 450 °C. Of 28 that gave an oxide, another nitride or nothing, it wrongly grew the conductor in 11 (4 with that crowding), and nothing in 14. With O₂ or O₃ as the only co-reactant, all 12 processes of Co, Cu, Ni and W really gave oxides, but it gave the metal in 7. It was off by a mean 122 K (23% of the absolute temperature; +89 K with its sign) in 11 lowest reported temperatures of growth, most of all on the nitrides, against 79 K for guessing their median. In 11 temperatures of decomposition, many only bounds and none on Cu or Ni, it was off by 264 K (51%; +264 K), or 135 K (26%; +84 K) with graphite, against 66 K. Those figures count as 650 °C the 2 that didn't grow below that, and the 7 that didn't decompose (1 with graphite)."], "members": [{"member": "η₂-CuAl(001)", "note": "As the precursor lands, a ligand already lets go of much of its hold on the metal, so its binding includes that, and its first barriers aren't those of the whole molecule. Whether a search finds such a form is partly chance, and can make similar precursors' binding differ by over 2 eV. The precursor's carbon has no sink in the model's main runs, so any that stays shuts the face, and limits the growth by assumption. A lack of deposition by the precursor alone, or a window's upper end, is therefore no sign that it's stable. In the other limit, if its carbon can also become graphite with no barrier, which may be too easy, the precursor alone still stops up to 650 °C in rev-vdW-DF2. Other residues, or fragments that don't reach bare C, can still shut the face, so that is no sign of stability either. Near or below the simulated amounts of F* and O*, DFT's layers rebuild the face or react, so their saturation is unsure, and a real face may go on reacting.", "rev-vdW-DF2": 0.0, "r²SCAN+rVV10": 0.0, "optB88-vdW": 0.0, "RPBE": 0.0}, {"member": "θ-CuAl₂(001)", "note": "As the precursor lands, a ligand already lets go of much of its hold on the metal, so its binding includes that, and its first barriers aren't those of the whole molecule. Whether a search finds such a form is partly chance, and can make similar precursors' binding differ by over 2 eV. The precursor's carbon has no sink in the model's main runs, so any that stays shuts the face, and limits the growth by assumption. A lack of deposition by the precursor alone, or a window's upper end, is therefore no sign that it's stable. In the other limit, if its carbon can also become graphite with no barrier, which may be too easy, the precursor alone still stops up to 650 °C in rev-vdW-DF2. Other residues, or fragments that don't reach bare C, can still shut the face, so that is no sign of stability either. Near or below the simulated amounts of Cu*, F* and O*, DFT's layers rebuild the face or react, so their saturation is unsure, and a real face may go on reacting.", "rev-vdW-DF2": 0.0, "r²SCAN+rVV10": 0.0, "optB88-vdW": 0.0, "RPBE": 0.0}, {"member": "θ-CuAl₂(101)", "note": "As the precursor lands, a ligand already lets go of much of its hold on the metal, so its binding includes that, and its first barriers aren't those of the whole molecule. Whether a search finds such a form is partly chance, and can make similar precursors' binding differ by over 2 eV. The precursor's carbon has no sink in the model's main runs, so any that stays shuts the face, and limits the growth by assumption. A lack of deposition by the precursor alone, or a window's upper end, is therefore no sign that it's stable. In the other limit, if its carbon can also become graphite with no barrier, which may be too easy, the precursor alone still stops up to 650 °C in rev-vdW-DF2. Other residues, or fragments that don't reach bare C, can still shut the face, so that is no sign of stability either. Near or below the simulated amounts of Cu*, F* and O*, DFT's layers rebuild the face or react, so their saturation is unsure, and a real face may go on reacting.", "rev-vdW-DF2": 0.0, "r²SCAN+rVV10": 0.0, "optB88-vdW": 0.0, "RPBE": 0.0}], "agreement": {"margin": 25.0, "all methods but RPBE": {"on_each_member's_sign": {"agree": 0, "disagree": 0, "too_close_to_tell": 3}, "on_each_pair's_order": {"agree": 0, "disagree": 0, "too_close_to_tell": 3}}, "all methods": {"on_each_member's_sign": {"agree": 0, "disagree": 0, "too_close_to_tell": 3}, "on_each_pair's_order": {"agree": 0, "disagree": 0, "too_close_to_tell": 3}}, "r²SCAN+rVV10 against rev-vdW-DF2": {"on_each_member's_sign": {"agree": 0, "disagree": 0, "too_close_to_tell": 3}, "on_each_pair's_order": {"agree": 0, "disagree": 0, "too_close_to_tell": 3}, "mean_difference": 0.0, "mean_absolute_difference_as_percent_of_the_mean_size": null, "mean_absolute_difference_in_changes_between_members_as_percent_of_their_mean_size": null}, "optB88-vdW against rev-vdW-DF2": {"on_each_member's_sign": {"agree": 0, "disagree": 0, "too_close_to_tell": 3}, "on_each_pair's_order": {"agree": 0, "disagree": 0, "too_close_to_tell": 3}, "mean_difference": 0.0, "mean_absolute_difference_as_percent_of_the_mean_size": null, "mean_absolute_difference_in_changes_between_members_as_percent_of_their_mean_size": null}, "RPBE against rev-vdW-DF2": {"on_each_member's_sign": {"agree": 0, "disagree": 0, "too_close_to_tell": 3}, "on_each_pair's_order": {"agree": 0, "disagree": 0, "too_close_to_tell": 3}, "mean_difference": 0.0, "mean_absolute_difference_as_percent_of_the_mean_size": null, "mean_absolute_difference_in_changes_between_members_as_percent_of_their_mean_size": null}}}]}